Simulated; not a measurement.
{"property": "binding of a point defect to a dislocation", "host": "Pt", "host_structure": "fcc", "dislocation": "1/2⟨110⟩ edge dislocation", "burgers_vector": "1/2⟨110⟩, 2.77 Å long", "line": "⟨112⟩", "glide_plane": "{111}", "defect": "Co in place of Pt", "series": ["Substitutes for Pt, and its vacancy, at the 1/2⟨110⟩ edge dislocation in Pt, by defect", "Co in place of Pt at the dislocations of Pt, by dislocation", "Substitutional Co at the 1/2⟨110⟩ edge dislocation in fcc elements, by host"], "definition": "The defect's energy in the perfect crystal less that at its best place found at the core, each over the same cell without it, so that a positive value means attraction. The defect is defined by the atoms added and removed, and may take any shape.", "cell": "A periodic cell of 744 atoms, 9.6 Å long along the line, has two straight dislocations of opposite sign. Each lies 25 Å from the nearest other, and the cell was strained to cancel its mean normal stresses across the line, which leaves shear stresses of up to 0.5 GPa. Like dislocations repeat every 43 Å on a glide plane, which makes a split or spread core narrower than a lone one. One dislocation takes the defect.", "method": "Plane-wave PAW DFT in our DFT code, at 0 K, with no vibrations or spin–orbit coupling. Every run has a cutoff of 330 eV (the middle of its fade, and below the program's default for many elements), with our DFT code's larger frozen core for Pt, and Gaussian smearing of 0.25 eV. PBEsol relaxed the structures, at its own lattice. The values in r²SCAN and RPBE are single points on those, scaled to each one's own volume. Each supercell's energy follows our DFT code's search for lower electronic states, magnetic ones included. The reference is a perfect supercell of 288 atoms with the same length along the line. Forces are under 0.02 eV/Å, with the atoms over 11 Å across the line from the defect held, on a 1×1×2 k-mesh that is shifted by a quarter step. Half-shifted meshes of 1×2×6 and 3×3×7 in the two cells, run from the same moments with no new search, change PBEsol's binding by +0.01 eV, which is added to each method's value. They also decide between places within 0.08 eV.", "search": "At the core the learned potential PET-OMat made 47 relaxations, from unlike sites and from random leaps. DFT relaxed 6 structures: the lowest of those and some sites picked for their strain or bonding. The perfect crystal was searched likewise, with 1 in DFT.", "known_errors": "This kind of calculation narrowly missed its check against measurements. r²SCAN gave 9 of 13 bindings within a factor of 1.5 (median error 18%), while H in Al, N in Fe, O in Ta and Ag in Al were 36 to 70% too weak. Differences between like cases had 13 of 16 signs right, but a median error of 53%, where 50% was allowed. That covers only the hosts Al, Fe, Ni, Cu, Ag, Ta and W. In a test with embedded-atom potentials, this cell bound a vacancy 16% more strongly in Al and 26% more strongly in Cu than a cell over twice as wide. In 5 DFT repeats, a line at least half as long again changed the binding by 0.015 eV (3%) on average. In 11 random cases, a search twice as wide and from another seed changed none by over 0.03 eV (3%). On nine bindings in Al, Cu, Mo and W, eight of them in smaller cells, r²SCAN in VASP differed by 0.012 eV (2%) on average, and by at most 0.035 eV (9%). On 27 in Al, Nb and Ta it differed by 0.029 eV (4%) on average, and most for Fe, whose moments differed too: by 0.12 eV (14%) in Ta, and by 0.23 eV in Nb, where our DFT code found no binding. In 58 tests of r²SCAN, PBEsol and RPBE on small cells, these settings gave forces within 0.5% of those at 600 eV with the default cores.", "doubts": ["Some of these results are doubtful; see the notes after them."], "binding_energy_eV": {"PBEsol": 0.01, "r²SCAN": -0.04, "RPBE": -0.01}, "agreement": "At least one is within 0.03 eV of zero, so the sign is unsure. They span 0.05 eV, or 250% of their mean size.", "by_place": {"about": "PBEsol's binding at each unlike place that it relaxed, on the relaxations' mesh, plus the finer meshes' change of the best place's binding. So the other rows can be 0.1 eV off.", "columns": ["x from the core's middle (Å)", "y", "the clean site's volume (% over the crystal's)", "nearest atoms", "binding (eV)"], "rows": [[-0.5, -3.3, -0.8, "12 Pt at 2.64–2.84 Å", 0.01], [-3.1, -1.0, -1.6, "11 Pt at 2.54–2.77 Å", 0.01], [-4.5, -3.2, -1.2, "12 Pt at 2.64–2.77 Å", 0.0], [3.5, -1.0, -1.5, "11 Pt at 2.55–2.77 Å", 0.0], [7.8, -12.2, -0.1, "12 Pt at 2.71–2.74 Å", -0.02, "between the dislocations"], [-0.5, 1.3, 8.3, "12 Pt at 2.59–3.09 Å", -0.22]]}, "structures_in_PBEsol": {"about": "Of the main states. Atoms are given in Å from the guest, with z along the line, and at the core y normal to {111}. The crystal's nearest neighbours are 2.77 Å apart. A Löwdin charge depends on its basis, and suits only a comparison of the two places.", "clean_core": {"atoms_unlike_the_crystal's_by_common_neighbour_analysis_in_4.80_ang_of_line": {"hcp": 6, "other": 8}}, "at_the_core": {"ang_from_the_core's_middle": 3.3, "side": "the extra half-plane's (compressed)", "clean_site's_Voronoi_volume_percent_over_the_crystal's": -0.8, "nearest_atoms": "12 Pt at 2.64–2.84 Å", "ang_off_its_site": 0.01, "host_atoms_that_moved_over_0.3_bonds": 0, "Lowdin_charge_e": 0.49, "moment_added_to_the_cell_muB": 3.7, "guest's_Hirshfeld_moment_muB": 2.02, "atoms": ["Co 0.00 0.00 0.00", "Pt 2.64 0.01 0.01", "Pt -2.65 0.04 0.01", "Pt 1.33 0.01 2.36", "Pt -1.34 -2.23 -0.75", "Pt -1.33 0.01 -2.36", "Pt 1.33 -2.24 -0.76", "Pt -1.33 0.02 2.37", "Pt 1.33 -0.01 -2.37", "Pt -1.28 2.30 0.72", "Pt 1.31 2.30 0.71", "Pt -0.01 -2.24 1.61", "Pt 0.02 2.30 -1.67", "Pt -2.59 2.36 -1.63", "Pt 2.62 2.33 -1.65", "Pt -2.72 -2.24 1.64", "Pt 2.70 -2.27 1.64", "Pt 0.02 2.35 3.11", "Pt -0.01 -2.28 -3.18"]}, "in_the_perfect_crystal": {"nearest_atoms": "12 Pt at 2.72–2.73 Å", "ang_off_its_site": 0.0, "host_atoms_that_moved_over_0.3_bonds": 0, "Lowdin_charge_e": 0.5, "moment_added_to_the_cell_muB": 4.2, "guest's_Hirshfeld_moment_muB": 2.06, "atoms": ["Co 0.00 0.00 0.00", "Pt 0.00 -2.22 1.57", "Pt 0.00 2.22 -1.57", "Pt 2.72 0.00 0.00", "Pt -2.72 0.00 0.00", "Pt -1.36 -2.22 -0.79", "Pt 1.36 2.22 0.79", "Pt 1.36 -2.22 -0.79", "Pt -1.36 2.22 0.79", "Pt -1.36 0.00 2.36", "Pt 1.36 0.00 -2.36", "Pt 1.36 0.00 2.37", "Pt -1.36 0.00 -2.37", "Pt -2.77 -2.26 1.60", "Pt 2.77 -2.26 1.60", "Pt 2.77 2.26 -1.60", "Pt -2.77 2.26 -1.60", "Pt 0.00 2.26 3.21", "Pt 0.00 -2.26 -3.21"]}}, "notes_on_the_results": {"doubts": ["The defect's moment in the perfect crystal is 7.2 μB in r²SCAN, but its structure was relaxed with 4.2.", "The defect is hardly bound or is repelled, so the value is only that of the best place tried, 3 Å from the core's middle, and would tend to zero farther out."]}, "run_times": ["PBEsol relaxation of the host alone in the dipole's cell, with a search for lower electronic states, in our DFT code (744 atoms): 290 s on one H100.", "a search of a defect's sites and shapes, with the learned potential PET-OMat, 2 runs (288 to 744 atoms): 75 to 139 s each on 16 vCPUs (AMD EPYC, Intel Xeon).", "PBEsol relaxation of the defect in the dipole's cell, with a search for lower electronic states, in our DFT code, 6 runs (744 atoms): 197 to 212 s each on one H100.", "PBEsol single point of the host alone in the dipole's cell, on a finer mesh, in our DFT code (744 atoms): 51 s on one H100.", "PBEsol single point of the defect in the dipole's cell, on a finer mesh, in our DFT code, 3 runs (744 atoms): 212 to 240 s each on one H100.", "r²SCAN single point of the defect in the dipole's cell, with a search for lower electronic states, in our DFT code (744 atoms): 301 s on one H100.", "r²SCAN single point of the host alone in the dipole's cell, with a search for lower electronic states, in our DFT code (744 atoms): 395 s on one H100.", "RPBE single point of the defect in the dipole's cell, with a search for lower electronic states, in our DFT code (744 atoms): 172 s on one H100.", "RPBE single point of the host alone in the dipole's cell, with a search for lower electronic states, in our DFT code (744 atoms): 213 s on one H100.", "PBEsol relaxation of the host alone in the perfect supercell, with a search for lower electronic states, in our DFT code (288 atoms): 32 s on one H100.", "PBEsol relaxation of the defect in the perfect supercell, with a search for lower electronic states, in our DFT code (288 atoms): 32 s on one H100.", "PBEsol single point of the host alone in the perfect supercell, on a finer mesh, in our DFT code (288 atoms): 36 s on one H100.", "PBEsol single point of the defect in the perfect supercell, on a finer mesh, in our DFT code (288 atoms): 76 s on one H100.", "r²SCAN single point of the defect in the perfect supercell, with a search for lower electronic states, in our DFT code (288 atoms): 47 s on one H100.", "r²SCAN single point of the host alone in the perfect supercell, with a search for lower electronic states, in our DFT code (288 atoms): 52 s on one H100.", "RPBE single point of the defect in the perfect supercell, with a search for lower electronic states, in our DFT code (288 atoms): 25 s on one H100.", "RPBE single point of the host alone in the perfect supercell, with a search for lower electronic states, in our DFT code (288 atoms): 32 s on one H100."]}